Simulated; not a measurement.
{"formula": "InCmSe2", "space_group": "R-3m", "property": "a calculation that gave no result", "of": {"calculation": "magnetocrystalline anisotropy", "settings": {"functional": "r2SCAN", "self-consistent": true}}, "method": {"name": "magnetocrystalline anisotropy, for the crystal as relaxed in r²SCAN+rVV10", "program": "dft"}, "notes": ["The remaining notes are on the crystal's structure and ground state.", "Nearly all the compounds of Cm from which the hull is built are copies of like elements' compounds, so a missing competing phase is likelier than usual.", "r²SCAN+rVV10 can choose the wrong magnetic order, or give one to a crystal that really has none."], "caution": "The crystal's structure or ground state is in some doubt; see the notes after the results.", "structure": {"cell": {"a": 4.186, "c": 23.036}, "sites": [["In", "3a", 0, 0, 0], ["Cm", "3b", 0, 0, 0.5], ["Se", "6c", 0, 0, 0.2377]], "relaxed_in": "r²SCAN+rVV10", "starting_structure": "a guess, made by putting other elements into another crystal's structure, with its cell estimated from like compounds, by learned potentials and a fit to DFT's volumes"}, "ground_state": {"method": "r²SCAN+rVV10", "program": "dft", "energy_above_hull_meV_per_atom": 69, "magnetic_order": "antiferromagnetic"}, "notes_on_the_results": {"notes": ["The anisotropy is not settled, since second variation fails for a 5f shell, and self-consistent runs alone aren't made for an order of so low a symmetry. The finest k-mesh has 80 points, with 133 empty bands and a smearing of 0.05 eV.", "The remaining notes are on the crystal's structure and ground state.", "In rougher runs, whose k-points may differ, another magnetic order lies only 1.6 meV per Cm above the one that is given, and has a gap in r²SCAN+rVV10 that is about 0.5 eV wider.", "At its size, the gap in r²SCAN+rVV10 is typically 20 to 40% too narrow, by our tests, and can be under half the real one."]}, "run_times": {"this_calculation": ["r²SCAN single point with force-theorem magnetic anisotropy (8 atoms, 80 k-points, spin-polarised): 2.3 min on 4 vCPUs (Intel Xeon).", "pymatgen, Ewald sums of magnetic dipoles: 1 s on 4 vCPUs (Intel Xeon).", "Together these used 9.3 vCPU-minutes."]}}